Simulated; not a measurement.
{"solid": "MoH", "about": "A crystal that was tested as a rival to conductors in their atomic layer deposition. It may be unstable, or no solid at these temperatures. It was relaxed from a database's structure, with no shaking. No other forms were searched, so this needn't be the lowest or the usual one.", "method": "Plane-wave PAW DFT, with no Hubbard U or spin–orbit coupling. rev-vdW-DF2 made the structures, and the other functionals are single points on those. Each energy had a search for lower electronic states, and is extrapolated to no smearing. optB88-vdW is close kin to rev-vdW-DF2, so their agreement shows little, and RPBE has no dispersion, which leaves layered and molecular crystals strained or unbound. Every functional's thermal terms come from rev-vdW-DF2's harmonic phonons (by phonopy), at a fixed volume, with no electronic, magnetic or configurational entropy. Melting, sublimation and other changes of phase are ignored.", "lab_check": "This sort of solid hasn't been checked against measurements here.", "formation_in_eV_an_atom": {"from": "solid Mo and H₂ as an ideal gas at 1 bar", "static_energy": {"rev-vdW-DF2": -0.003, "r²SCAN+rVV10": -0.013, "optB88-vdW": 0.033, "RPBE": 0.062}, "agreement_on_that": "The methods do not agree on the sign, and range over 0.07 eV an atom, about a mean that is near zero.", "enthalpy_at_298_K": {"rev-vdW-DF2": -0.008, "r²SCAN+rVV10": -0.019, "optB88-vdW": 0.028, "RPBE": 0.057}, "free_energy_at_200_°C": {"rev-vdW-DF2": 0.143, "r²SCAN+rVV10": 0.133, "optB88-vdW": 0.179, "RPBE": 0.208}, "free_energy_at_300_°C": {"rev-vdW-DF2": 0.176, "r²SCAN+rVV10": 0.165, "optB88-vdW": 0.212, "RPBE": 0.241}, "free_energy_at_400_°C": {"rev-vdW-DF2": 0.208, "r²SCAN+rVV10": 0.198, "optB88-vdW": 0.244, "RPBE": 0.273}}, "in_rev-vdW-DF2": {"space_group": "P6_3/mmc (194)", "begun_in": "P1", "volume_in_Å³_an_atom": 8.74, "shortest_distances_in_Å": {"H–H": 2.372, "H–Mo": 2.059, "Mo–Mo": 2.909}, "structure": {"cell": {"a_Å": 2.916, "b_Å": 2.916, "c_Å": 4.745, "alpha": 90.0, "beta": 90.0, "gamma": 120.002}, "fractional_positions": "H 0.4375 0.5208 0.2500; H 0.4375 0.5208 0.7500; Mo 0.1041 0.8542 0.0000; Mo 0.7708 0.1875 0.5000"}, "phonons": {"atoms_in_the_supercell": 64, "highest_in_cm⁻¹_with_no_LO–TO_splitting": 1072, "zero_point_energy_in_eV_an_atom": 0.098, "entropy_at_298_K_in_J/K_a_mole_of_formula_units": 32.7}}, "run_times": ["rev-vdW-DF2 relaxation of a crystal (4 atoms): 21 s on 16 vCPUs (AMD EPYC).", "rev-vdW-DF2 single point, with a search for lower electronic states (4 atoms): 25 s on 16 vCPUs (AMD EPYC).", "r²SCAN+rVV10 single point, with a search for lower electronic states (4 atoms): 35 s on 16 vCPUs (AMD EPYC).", "optB88-vdW single point, with a search for lower electronic states (4 atoms): 26 s on 16 vCPUs (AMD EPYC).", "RPBE single point, with a search for lower electronic states (4 atoms): 20 s on 16 vCPUs (AMD EPYC).", "rev-vdW-DF2 forces for phonopy's finite displacements, in the DFT code (64 atoms): 59 s on 16 vCPUs (AMD EPYC)."]}